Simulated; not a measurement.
{"formula": "CsInSb", "space_group": "C2/m", "property": "orbital make-up of the electronic states", "method": {"name": "r²SCAN+rVV10, with Löwdin's projections of the states", "program": "our DFT code", "known_error": "In our tests on 61 crystals, our DFT code and VASP agreed within 0.05 eV on a centre and 1 point on a share nine times in ten, but another choice of orbitals often changes a share by 10 to 60% of itself, and typically moves a centre by 0.1 eV, or by 0.3 for an early metal's d and 0.7 for a metal's p."}, "notes": ["Our DFT code projects the states on free atoms' orbitals, made orthogonal by Löwdin's method, and our own script averages over energy, so counts and shares are approximate.", "A shell's centre is the mean energy of the middle 80% of its filled states, over all its element's atoms, and its marks are the means around their 10% and 90% points. Its count includes its share of the bonds, so a formally empty shell has one too.", "Energies are from the valence-band top, and states are counted down to −17 eV. A shell may have gaps between its marks, so its centre is a mean and needn't be a level. Weight in a distant band can pull a mark far out, and the centre too.", "The shares of the highest filled and the lowest empty state are means over any states that are degenerate with them. Those within 0.3 eV can differ, since a flatter band nearby can outweigh that state.", "The rest of the states lies in shells that aren't named, such as most elements' outer s, or in no orbital, as between the atoms. Most metals' empty p shells aren't projected on, so their neighbours' counts and shares take in part of that weight.", "The empty d shell of Cs isn't projected on, so the other atoms' shares take in part of that weight.", "These states are calculated without spin–orbit coupling, which would split Cs 5p, In 5p and Sb 5p."], "caution": "The crystal's structure or ground state is in some doubt; see the notes after the results.", "structure": {"cell": {"a": 12.305, "b": 4.667, "c": 9.224, "beta": 122.09}, "sites": [["Cs", "4i", 0.0683, 0, 0.3566], ["In", "4i", 0.3635, 0, 0.9588], ["Sb", "4i", 0.2947, 0, 0.2214]], "relaxed_in": "r²SCAN+rVV10", "starting_structure": "a guess, made by putting other elements into another crystal's structure, and relaxing or resizing it with learned potentials"}, "values": {"filled_shells": {"Cs 5p": {"electrons_per_atom": 5.9, "centre_eV": -9.93, "lower_mark_eV": -10.5, "upper_mark_eV": -9.2}, "In 5s": {"electrons_per_atom": 1.2, "centre_eV": -5.61, "lower_mark_eV": -9.3, "upper_mark_eV": -3.4}, "In 5p": {"electrons_per_atom": 1.9, "centre_eV": null, "lower_mark_eV": null, "upper_mark_eV": -1.1}, "Sb 5s": {"electrons_per_atom": 1.6, "centre_eV": -8.98, "lower_mark_eV": -10.6, "upper_mark_eV": -5.5}, "Sb 5p": {"electrons_per_atom": 3.9, "centre_eV": -2.11, "lower_mark_eV": -5.3, "upper_mark_eV": -0.8}}, "shares_within_0.3_eV_of_the_valence_band_top_percent": {"Sb 5p": 74, "In 5p": 15, "In 5s": 4, "the rest": 6}, "shares_within_0.3_eV_of_the_conduction_band_bottom_percent": {"Sb 5p": 25, "In 5s": 22, "In 5p": 21, "Sb 5s": 11, "the rest": 20}, "shares_of_the_highest_filled_state_percent": {"Sb 5p": 79, "In 5p": 13, "In 5s": 3, "the rest": 5}, "shares_of_the_lowest_empty_state_percent": {"In 5s": 36, "Sb 5p": 28, "Sb 5s": 8, "In 5p": 5, "the rest": 23}}, "ground_state": {"method": "r²SCAN+rVV10", "program": "our DFT code", "energy_above_hull_meV_per_atom": 0, "magnetic_order": "none"}, "notes_on_the_results": {"notes": ["Part of In 5p lies far down, among the s bands, which pull its lower mark down to −9.6 eV, and can pull its centre too, which comes out at −3.30 eV, so neither is given as a value.", "The highest energy at which Cs 5p holds most of the states is −9.16 eV, with no empty range between that and the next filled states.", "The remaining notes are on the crystal's structure and ground state.", "Learned potentials relaxed some other structures of this formula and put them higher, and DFT didn't calculate them, so one may still be lower.", "In r²SCAN+rVV10, a gap as narrow as this crystal's is often half the real one, or less."]}, "run_times": {"this_property": ["Our DFT code, r²SCAN+rVV10 single point with density of states (6 atoms, 7×7×7 k-mesh, 14×14×14 k-mesh for the density of states): 83 s on 16 vCPUs (Intel Xeon)."]}}